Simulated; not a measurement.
{"material": "F-43m InP(110) on F-43m TiPtGe(110)", "family": "junctions of semiconductors and insulators", "design": {"substrate": "TiPtGe", "film": "InP", "fit": 1}, "method": "One abrupt interface between two stoichiometric slabs in vacuum, at 0 K, with the film strained to the substrate. Indices are on the axes of each space group's standard setting. Each crystal was relaxed beforehand in r²SCAN+rVV10 in VASP. The learned potential PET-MAD ranked its faces and endings, and with D3 chose the arrangement, and but for magnetic metals and some other magnets set the film's thinning and inner displacements and each slab's far face, which DFT holds as they are. r²SCAN+rVV10 in our DFT code (PAW, 480 eV, dipole correction) relaxed up to 6 Å on each side of the interface, and the same atoms of each slab alone, for up to three pairs of endings. The values are those of the pair with the highest work of separation less the cost of its two cuts, which is the potential's less what the bare slabs gain in DFT. Band edges are those of the unstrained bulk crystals in HSE06, plus any spin–orbit shift from r²SCAN in VASP, lined up by the atoms' potentials in each slab's middle, and followed to the interface along any field there.", "check_against_measurements": {"summary": "The valence offsets were compared with published measurements on 103 pairs, whatever face was measured, and the conduction offsets on 40, many of them derived from measured gaps. They were 0.91 and 0.93 eV off (root mean square). Half of the valence offsets were within 0.38 eV, but 19 missed by over 1 eV, and the worst by 3.9 eV. Sorted afterwards, those with a face that is said to be made neutral by a partly filled plane, or with a warning of a field, did no better than predicting no change, and those with a gap of over 6 eV were about 1.2 eV off. The work and the dipole are unchecked. About a fifth of the library was added after this comparison: most of its magnets, ordered alloys and semimetals, every crystal of over 24 atoms, and those with Pr, Nd or a noble gas.", "properties": {"valence offset": {"bar": "missed, with a mean error in a change of 0.92 eV, against a bar of 0.35 and 1.76 for predicting no change", "least_change_taken_as_resolved": "0.95 eV"}, "conduction offset": {"bar": "missed, with a mean error in a change of 0.70 eV, against a bar of 0.35 and 1.42 for predicting no change", "least_change_taken_as_resolved": "0.95 eV"}}}, "known_limit": "Our DFT code often warns that a k-mesh, which is shifted off Γ, lacks the crystal's symmetry. For 107 bulk crystals with that warning, the HSE06 gaps were within 0.1 eV of VASP's. Its effect on the slabs is untested.", "warnings": ["Nothing tests how far the two crystals would react in time, or whether this interface could be grown. Other faces, endings or oxygen contents can give very different values."], "caution": "Some of these results are doubtful; see the notes after them.", "substrate": {"formula": "TiPtGe", "space_group": "F-43m", "lattice_lengths_A": [5.937, 5.937, 5.937], "face": "(110)", "cells_in_the_ending": 1, "outer_planes_before_relaxing": "TiPtGe, TiPtGe at 2.1 Å", "on_the_relaxed_bare_face": "each element's outermost atom lies at a depth of 0.0 Å for Ge, 0.1 Å for Ti and 0.2 Å for Pt", "hse06_gap_eV": 1.5, "r2scan_rvv10_gap_without_spin_orbit_coupling_eV": 1.1, "spin_orbit_coupling_included": true, "bare_ionisation_energy_eV": 4.76, "bare_electron_affinity_eV": 3.26}, "film": {"formula": "InP", "space_group": "F-43m", "lattice_lengths_A": [5.886, 5.886, 5.886], "face": "(110)", "cells_in_the_ending": 1, "outer_planes_before_relaxing": "InP, InP at 2.1 Å", "on_the_relaxed_bare_face": "each element's outermost atom lies at a depth of 0.0 Å for P and 0.7 Å for In", "note": "The lattice lengths are the unstrained crystal's, and the bare levels the strained film's.", "hse06_gap_eV": 1.38, "r2scan_rvv10_gap_without_spin_orbit_coupling_eV": 1.06, "spin_orbit_coupling_included": true, "bare_ionisation_energy_eV": 5.64, "bare_electron_affinity_eV": 4.26}, "fit": "1 cell of InP(110) on 1 of TiPtGe(110), with [1-10] along [1-10], in 24.9 Å² and 55 atoms; the film is strained by +0.9% and +0.9% in the plane and −0.5% along its normal", "values": {"valence_offset_eV": -1.06, "conduction_offset_eV": -1.18, "work_of_separation_J_per_m2": 2.51, "shortest_distance_across_A": 2.48, "interface_dipole_eV": -0.18, "alignment": "staggered (type II), with the lower conduction edge in InP and the higher valence edge in TiPtGe"}, "standard_errors": {}, "definitions": {"valence_offset_eV": "The film's valence edge less the substrate's.", "conduction_offset_eV": "The film's conduction edge less the substrate's.", "work_of_separation_J_per_m2": "The energy to part the interface into two relaxed slabs, with the film still strained.", "shortest_distance_across_A": "The shortest distance between an atom of the substrate and one of the film.", "interface_dipole_eV": "How far joining raises the film's levels against the substrate's, from where a common vacuum level puts them."}, "search": ["the learned potential PET-MAD, with D3's dispersion, relaxed 32 placings, and has a work of separation of 2.46 J/m² for this one", "TiPtGe ends, before relaxing and in one cell of its face, in TiPtGe, TiPtGe at 2.1 Å", "InP ends, before relaxing and in one cell of its face, in InP, InP at 2.1 Å"], "other_endings": [], "bonding": "shortest distance across 2.48 Å (P–Ge, the film's atom first); contacts within 1.17 times their covalent radii and 0.7 Å of both atoms' shortest: P–Ge 4.0 per nm² at 2.48 Å, P–Ti 4.0 per nm² at 2.54 Å, In–Pt 4.0 per nm² at 2.67 Å, In–Ti 8.0 per nm² at 3.00 Å", "structure": {"cell_A": [[4.198, 0.0, 0.0], [0.0, 5.937, 0.0], [0.0, 0.0, 57.6]], "symbols": "Ti Pt Ge Ti Pt Ge Ti Pt Ge Ti Pt Ge Ti Pt Ge Ti Pt Ge Ti Pt Ge Ti Pt Ge Ti Pt Ge Ti Pt Ge Ti Pt Ge In P In P In P In P In P In P In P In P In P In P In P", "substrate_atoms": 33, "positions_from_the_learned_potential_A": [[0.0, 5.91, 6.9], [2.1, 4.44, 6.98], [0.0, 2.99, 6.81], [2.1, 2.96, 8.93], [4.2, 1.47, 8.97], [2.1, 0.02, 8.97], [0.0, 0.0, 11.05], [2.1, 4.46, 11.04], [0.0, 2.97, 11.05], [2.1, 2.97, 13.14], [0.0, 1.48, 13.14], [2.1, 0.0, 13.14], [0.0, 0.0, 15.24], [2.1, 4.45, 15.24], [0.0, 2.97, 15.24], [2.1, 2.97, 17.34], [0.0, 1.48, 17.34], [2.1, 0.0, 17.34], [0.0, 0.0, 19.43], [2.1, 4.45, 19.43], [0.0, 2.97, 19.43], [2.1, 2.97, 21.53], [0.0, 1.48, 21.53], [2.1, 0.0, 21.53], [4.2, 0.01, 23.63], [2.1, 4.45, 23.62], [4.2, 2.97, 23.62], [2.1, 2.96, 25.72], [4.19, 1.49, 25.73], [2.1, 0.02, 25.67], [4.2, 5.93, 27.8], [2.09, 4.48, 27.7], [4.2, 3.05, 27.78], [2.08, 0.42, 50.14], [4.18, 1.64, 50.79], [4.18, 2.99, 48.59], [2.08, 4.44, 48.5], [2.08, 0.02, 46.41], [4.18, 1.5, 46.48], [4.17, 2.97, 44.38], [2.07, 4.44, 44.38], [2.07, 5.94, 42.31], [4.17, 1.47, 42.31], [4.17, 2.97, 40.24], [2.07, 4.44, 40.24], [2.07, 5.94, 38.17], [4.17, 1.47, 38.17], [4.17, 2.97, 36.1], [2.07, 4.44, 36.1], [2.08, 0.02, 34.09], [4.18, 1.48, 33.99], [4.18, 3.01, 31.96], [2.09, 4.47, 32.03], [2.09, 5.9, 29.96], [4.19, 1.58, 29.77]], "relaxed_positions_A": [[0.0, 5.91, 6.9], [2.1, 4.44, 6.98], [0.0, 2.99, 6.81], [2.1, 2.96, 8.93], [4.2, 1.47, 8.97], [2.1, 0.02, 8.97], [0.0, 0.0, 11.05], [2.1, 4.46, 11.04], [0.0, 2.97, 11.05], [2.1, 2.97, 13.14], [0.0, 1.48, 13.14], [2.1, 0.0, 13.14], [0.0, 0.0, 15.24], [2.1, 4.45, 15.24], [0.0, 2.97, 15.24], [2.1, 2.97, 17.34], [0.0, 1.48, 17.34], [2.1, 0.0, 17.34], [0.0, 0.0, 19.43], [2.1, 4.45, 19.43], [0.0, 2.97, 19.43], [2.1, 2.97, 21.53], [0.0, 1.48, 21.53], [2.1, 0.0, 21.53], [4.2, 0.0, 23.63], [2.1, 4.45, 23.62], [4.2, 2.97, 23.63], [2.1, 2.95, 25.73], [4.2, 1.48, 25.74], [2.1, 0.02, 25.69], [4.19, 5.95, 27.82], [2.09, 4.5, 27.71], [4.19, 3.07, 27.8], [2.09, 0.44, 50.18], [4.19, 1.66, 50.83], [4.2, 3.01, 48.63], [2.1, 4.47, 48.54], [2.09, 0.04, 46.45], [4.19, 1.52, 46.51], [4.18, 2.99, 44.42], [2.08, 4.46, 44.42], [2.08, 5.96, 42.35], [4.18, 1.49, 42.35], [4.18, 2.99, 40.28], [2.08, 4.46, 40.28], [2.08, 5.96, 38.21], [4.18, 1.49, 38.21], [4.18, 2.99, 36.14], [2.08, 4.46, 36.14], [2.09, 0.04, 34.1], [4.19, 1.51, 34.04], [4.19, 3.03, 31.97], [2.09, 4.49, 32.04], [2.09, 5.93, 29.96], [4.19, 1.6, 29.8]], "largest_force_eV_per_A": 0.01}, "notes_on_the_results": {"warnings": ["Alone, the slab of TiPtGe has states deep in its gap, as a face that isn't fully reconstructed does. Its bare levels, the dipole and the work may therefore be far from a real surface's, and so may the line-up where the crystals hardly bond."]}, "run_times": ["structure search with the learned potential PET-MAD and D3 (55 atoms): 120 s on 16 vCPUs (AMD EPYC).", "r²SCAN+rVV10 potentials and edges of a bulk crystal in our DFT code, 2 runs (2 to 3 atoms): 5 to 13 s each on 16 vCPUs (AMD EPYC, Intel Xeon).", "HSE06 band edges of a bulk crystal in our DFT code, 2 runs (2 to 3 atoms): 8 to 19 s each on 16 vCPUs (AMD EPYC, Intel Xeon).", "r²SCAN+rVV10 relaxation of a slab in our DFT code, 3 runs (22 to 55 atoms): 36 to 131 s each on 16 vCPUs (Intel Xeon).", "r²SCAN+rVV10 single point of a slab in our DFT code, 3 runs (22 to 55 atoms): 20 to 65 s each on 16 vCPUs (AMD EPYC, Intel Xeon)."]}